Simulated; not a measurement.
{"material": "P4/nmm Ta₂Se(001) on Fm-3m SrS(100)", "family": "metals on semiconductors and insulators", "design": {"substrate": "SrS", "film": "Ta2Se", "fit": 1}, "method": "One abrupt interface between two stoichiometric slabs in vacuum, at 0 K, with the film strained to the substrate. Indices are on the axes of each space group's standard setting. Each crystal was relaxed beforehand in r²SCAN+rVV10 in VASP. The learned potential PET-MAD ranked its faces and endings, and with D3 chose the arrangement, and but for magnetic metals and some other magnets set the film's thinning and inner displacements and each slab's far face, which DFT holds as they are. r²SCAN+rVV10 in our DFT code (PAW, 480 eV, dipole correction) relaxed up to 6 Å on each side of the interface, and the same atoms of each slab alone, for up to three pairs of endings. The values are those of the pair with the highest work of separation less the cost of its two cuts, which is the potential's less what the bare slabs gain in DFT. Band edges are those of the unstrained bulk crystals in HSE06, plus any spin–orbit shift from r²SCAN in VASP, lined up by the atoms' potentials in each slab's middle, and followed to the interface along any field there.", "check_against_measurements": {"summary": "The barriers were compared with published measurements on 249 pairs, whatever face was measured and with a pair's two barriers related by its measured gap, and were 0.45 eV off for electrons and 0.53 for holes (root mean square), with the largest misses on wide gaps. Their differences between two substrates under one metal beat predicting none, though for electrons only narrowly without the gaps of over 5 eV, but those between two metals on one substrate didn't: they were 0.44 eV off against 0.38, though 70% of those measured at 0.2 eV or more had the right sign. The works were compared with those of 62 pairs, mostly from liquid drops on ceramics or glass and then raised by 28% (the median by which the solid metals' calculated surface energies exceed their liquids' measured surface tensions), and were 0.76 J/m² too high on average, most of all on nitrides, SiC and diamond, and their differences were worse than predicting none (1.04 against 0.54 J/m²). The dipole is unchecked. Where two metals' barriers were calculated to differ by 0.65 eV or more, the measured difference was typically a third of that, so a ranking of metals is the calculation's, and may not hold in real contacts. The 25 electron barriers that were calculated at 0.6 eV or less, with 1.5 eV or more for holes, were 0.5 eV too low on average. About a fifth of the library was added after this comparison: most of its magnets, ordered alloys and semimetals, every crystal of over 24 atoms, and those with Pr, Nd or a noble gas. Eleven electron barriers with those metals, seven of them Cr's, were then 0.77 eV off, or 0.43 without Cr on BN, which was 2.2 eV too low. Three more were stopped unfinished.", "properties": {"electron barrier": {"bar": "missed, with an error in a change of substrate of 0.63 eV, against a bar of 0.40 and 1.31 for predicting no change", "least_change_taken_as_resolved": "0.65 eV"}, "hole barrier": {"bar": "missed, with an error in a change of substrate of 0.80 eV, against a bar of 0.40 and 1.71 for predicting no change", "least_change_taken_as_resolved": "0.8 eV"}}, "failed": {"a barrier's change between two metals on one substrate": "an error of 0.44 eV, against a bar of 0.40 and 0.38 for predicting no change", "work of separation": "an error in a change of 1.04 J/m², against a bar of 0.45 and 0.54 for predicting no change"}}, "known_limit": "Against measurements of liquid metals on crystals with a gap, this method's works of separation did worse than predicting no change. They are those of ideal, clean faces, and can be many times the measured ones, above all on diamond, SiC and nitrides. Our DFT code often warns that a k-mesh, which is shifted off Γ, lacks the crystal's symmetry. For 107 bulk crystals with that warning, the HSE06 gaps were within 0.1 eV of VASP's. Its effect on the slabs is untested.", "warnings": ["Nothing tests how far the two crystals would react in time, or whether this interface could be grown. Other faces, endings or oxygen contents can give very different values."], "substrate": {"formula": "SrS", "space_group": "Fm-3m", "lattice_lengths_A": [6.025, 6.025, 6.025], "face": "(100)", "cells_in_the_ending": 1, "outer_planes_before_relaxing": "SrS, SrS at 3.0 Å", "on_the_relaxed_bare_face": "each element's outermost atom lies at a depth of 0.0 Å for S and 0.0 Å for Sr", "hse06_gap_eV": 3.42, "r2scan_rvv10_gap_without_spin_orbit_coupling_eV": 2.86, "spin_orbit_coupling_included": true, "bare_ionisation_energy_eV": 5.09, "bare_electron_affinity_eV": 1.68}, "film": {"formula": "Ta2Se", "space_group": "P4/nmm", "lattice_lengths_A": [3.366, 3.366, 9.98], "face": "(001)", "cells_in_the_ending": 1, "outer_planes_before_relaxing": "Se, Ta at 1.2 Å, Ta at 2.8 Å", "on_the_relaxed_bare_face": "each element's outermost atom lies at a depth of 0.0 Å for Se and 1.2 Å for Ta", "note": "The lattice lengths are the unstrained crystal's, and the bare levels the strained film's.", "bare_work_function_eV": 3.73}, "fit": "8 cells of Ta₂Se(001) on 5 of SrS(100), with [1-10] along [01-3], in 90.7 Å² and 156 atoms; the film is strained by +0.1% and +0.1% in the plane and +0.2% along its normal", "values": {"electron_barrier_eV": 1.81, "hole_barrier_eV": 1.61, "work_of_separation_J_per_m2": 0.39, "shortest_distance_across_A": 3.37, "interface_dipole_eV": 0.24}, "standard_errors": {}, "definitions": {"electron_barrier_eV": "The substrate's conduction edge less the Fermi level.", "hole_barrier_eV": "The Fermi level less the substrate's valence edge.", "work_of_separation_J_per_m2": "The energy to part the interface into two relaxed slabs, with the film still strained.", "shortest_distance_across_A": "The shortest distance between an atom of the substrate and one of the film.", "interface_dipole_eV": "How far joining raises the film's levels against the substrate's, from where a common vacuum level puts them."}, "search": ["the learned potential PET-MAD, with D3's dispersion, relaxed 32 placings, and has a work of separation of 0.46 J/m² for this one", "SrS ends, before relaxing and in one cell of its face, in SrS, SrS at 3.0 Å", "Ta₂Se ends, before relaxing and in one cell of its face, in Se, Ta at 1.2 Å, Ta at 2.8 Å"], "other_endings": [], "bonding": "shortest distance across 3.37 Å (Se–S, the film's atom first); contacts within 1.17 times their covalent radii and 0.7 Å of both atoms' shortest: Se–Sr 4.4 per nm² at 3.38–3.53 Å", "structure": {"cell_A": [[4.26, 8.521, 0.0], [-8.521, 4.26, 0.0], [0.0, 0.0, 50.4]], "symbols": "Sr S Sr S Sr S Sr S Sr S Sr S Sr S Sr S Sr S Sr S Sr S Sr S Sr S Sr S Sr S Sr S Sr S Sr S Sr S Sr S Sr S Sr S Sr S Sr S Sr S Sr S Sr S Sr S Sr S Sr S Se Ta Ta Ta Ta Se Se Ta Ta Ta Ta Se Se Ta Ta Ta Ta Se Se Ta Ta Ta Ta Se Se Ta Ta Ta Ta Se Se Ta Ta Ta Ta Se Se Ta Ta Ta Ta Se Se Ta Ta Ta Ta Se Se Ta Ta Ta Ta Se Se Ta Ta Ta Ta Se Se Ta Ta Ta Ta Se Se Ta Ta Ta Ta Se Se Ta Ta Ta Ta Se Se Ta Ta Ta Ta Se Se Ta Ta Ta Ta Se Se Ta Ta Ta Ta Se", "substrate_atoms": 60, "positions_from_the_learned_potential_A": [[-2.13, 6.39, 7.54], [-4.26, 8.52, 7.49], [-4.26, 4.26, 10.48], [-2.13, 6.39, 10.5], [-2.13, 6.39, 13.5], [-4.26, 4.26, 13.5], [-4.26, 4.26, 16.52], [-2.13, 6.39, 16.52], [-2.13, 6.39, 19.54], [-4.26, 4.26, 19.53], [-4.26, 4.26, 22.53], [-2.14, 6.38, 22.48], [-2.13, 10.65, 7.54], [-8.52, 4.26, 7.49], [-4.26, 8.52, 10.48], [-2.13, 10.65, 10.5], [-2.13, 10.65, 13.5], [-4.26, 8.52, 13.5], [-4.26, 8.52, 16.52], [-2.13, 10.65, 16.52], [-2.13, 10.65, 19.54], [-4.26, 8.52, 19.53], [-4.27, 8.51, 22.54], [-2.12, 10.64, 22.47], [-6.39, 6.39, 7.54], [0.0, 4.26, 7.49], [-8.52, 4.26, 10.48], [-6.39, 6.39, 10.5], [-6.39, 6.39, 13.5], [0.0, 0.0, 13.5], [0.0, 0.0, 16.52], [-6.39, 6.39, 16.52], [-6.39, 6.39, 19.54], [-4.26, 12.78, 19.52], [4.26, 8.52, 22.52], [-6.4, 6.39, 22.48], [2.13, 6.39, 7.54], [0.0, 8.52, 7.49], [0.0, 4.26, 10.48], [2.13, 6.39, 10.5], [2.13, 6.39, 13.5], [-0.0, 4.26, 13.5], [-0.0, 4.26, 16.52], [2.13, 6.39, 16.52], [2.13, 6.39, 19.54], [-0.0, 4.26, 19.52], [-0.0, 4.25, 22.51], [2.13, 6.39, 22.47], [-2.13, 2.13, 7.54], [-4.26, 4.26, 7.49], [0.0, 8.52, 10.48], [-2.13, 2.13, 10.5], [-2.13, 2.13, 13.5], [-0.0, 8.52, 13.5], [-0.0, 8.52, 16.52], [-2.13, 2.13, 16.52], [-2.13, 2.13, 19.55], [-0.0, 8.52, 19.53], [0.01, 8.52, 22.54], [-2.12, 2.13, 22.51], [-2.89, 5.28, 42.91], [-3.95, 3.15, 41.7], [-2.88, 5.28, 40.1], [-3.95, 3.15, 38.58], [-2.88, 5.28, 36.95], [-3.95, 3.15, 35.74], [-2.89, 5.28, 32.95], [-3.95, 3.15, 31.73], [-2.88, 5.28, 30.1], [-3.95, 3.15, 28.59], [-2.89, 5.29, 26.99], [-3.96, 3.15, 25.76], [-0.76, 9.54, 42.91], [-1.82, 7.41, 41.7], [-0.75, 9.54, 40.1], [-1.82, 7.41, 38.58], [-0.75, 9.54, 36.95], [-1.82, 7.41, 35.74], [-0.76, 9.54, 32.95], [-1.82, 7.41, 31.73], [-0.75, 9.54, 30.1], [-1.82, 7.41, 28.59], [-0.76, 9.55, 26.99], [-1.82, 7.43, 25.78], [-1.82, 2.09, 42.91], [1.37, 8.47, 41.7], [-1.82, 2.09, 40.1], [1.38, 8.47, 38.58], [-1.82, 2.08, 36.95], [1.37, 8.47, 35.74], [-1.82, 2.08, 32.95], [1.38, 8.48, 31.73], [-1.82, 2.08, 30.1], [1.37, 8.48, 28.59], [-1.82, 2.08, 26.98], [1.37, 8.47, 25.75], [1.37, 3.15, 42.91], [0.31, 1.02, 41.7], [1.38, 3.15, 40.1], [0.31, 1.02, 38.58], [1.38, 3.15, 36.95], [0.31, 1.02, 35.74], [1.37, 3.15, 32.95], [0.31, 1.02, 31.73], [1.38, 3.15, 30.1], [0.31, 1.02, 28.59], [1.38, 3.15, 26.98], [0.31, 1.02, 25.76], [0.31, 6.35, 42.91], [-0.76, 4.21, 41.7], [0.31, 6.35, 40.1], [-0.75, 4.21, 38.58], [0.31, 6.34, 36.95], [-0.76, 4.21, 35.74], [0.31, 6.34, 32.95], [-0.75, 4.22, 31.73], [0.31, 6.34, 30.1], [-0.75, 4.21, 28.59], [0.31, 6.35, 26.99], [-0.76, 4.23, 25.77], [3.5, 7.41, 42.91], [2.44, 5.28, 41.7], [3.51, 7.41, 40.1], [2.44, 5.28, 38.58], [3.51, 7.41, 36.95], [2.44, 5.28, 35.74], [3.5, 7.41, 32.95], [2.44, 5.28, 31.73], [3.51, 7.41, 30.1], [2.44, 5.28, 28.59], [3.5, 7.41, 26.99], [2.45, 5.28, 25.78], [-6.08, 4.22, 42.91], [-2.89, 10.6, 41.7], [-6.08, 4.22, 40.1], [-2.88, 10.6, 38.58], [-6.08, 4.21, 36.95], [-2.89, 10.6, 35.74], [-6.08, 4.21, 32.95], [-2.88, 10.61, 31.73], [-6.08, 4.21, 30.1], [-2.89, 10.61, 28.6], [-6.08, 4.22, 26.99], [-2.89, 10.6, 25.79], [-3.95, 8.48, 42.91], [-5.02, 6.34, 41.7], [-3.95, 8.48, 40.1], [-5.01, 6.34, 38.58], [-3.95, 8.48, 36.95], [-5.02, 6.34, 35.74], [-3.95, 8.47, 32.95], [-5.02, 6.35, 31.73], [-3.95, 8.48, 30.1], [-5.02, 6.35, 28.59], [-3.95, 8.48, 26.99], [-5.01, 6.35, 25.76]], "relaxed_positions_A": [[-2.13, 6.39, 7.54], [-4.26, 8.52, 7.49], [-4.26, 4.26, 10.48], [-2.13, 6.39, 10.5], [-2.13, 6.39, 13.5], [-4.26, 4.26, 13.5], [-4.26, 4.26, 16.52], [-2.13, 6.39, 16.52], [-2.13, 6.39, 19.52], [-4.26, 4.26, 19.53], [-4.26, 4.26, 22.5], [-2.14, 6.38, 22.5], [-2.13, 10.65, 7.54], [-8.52, 4.26, 7.49], [-4.26, 8.52, 10.48], [-2.13, 10.65, 10.5], [-2.13, 10.65, 13.5], [-4.26, 8.52, 13.5], [-4.26, 8.52, 16.52], [-2.13, 10.65, 16.52], [-2.13, 10.65, 19.52], [-4.26, 8.52, 19.53], [-4.27, 8.52, 22.5], [-2.12, 10.64, 22.5], [-6.39, 6.39, 7.54], [0.0, 4.26, 7.49], [-8.52, 4.26, 10.48], [-6.39, 6.39, 10.5], [-6.39, 6.39, 13.5], [0.0, 0.0, 13.5], [0.0, 0.0, 16.52], [-6.39, 6.39, 16.52], [-6.39, 6.39, 19.52], [-4.26, 12.78, 19.53], [4.26, 8.52, 22.49], [-6.4, 6.4, 22.51], [2.13, 6.39, 7.54], [0.0, 8.52, 7.49], [0.0, 4.26, 10.48], [2.13, 6.39, 10.5], [2.13, 6.39, 13.5], [0.0, 4.26, 13.5], [0.0, 4.26, 16.52], [2.13, 6.39, 16.52], [2.13, 6.39, 19.52], [-0.0, 4.26, 19.52], [-0.0, 4.26, 22.47], [2.13, 6.4, 22.5], [-2.13, 2.13, 7.54], [-4.26, 4.26, 7.49], [0.0, 8.52, 10.48], [-2.13, 2.13, 10.5], [-2.13, 2.13, 13.5], [0.0, 8.52, 13.5], [0.0, 8.52, 16.52], [-2.13, 2.13, 16.52], [-2.13, 2.13, 19.54], [0.0, 8.52, 19.53], [0.0, 8.52, 22.5], [-2.13, 2.13, 22.54], [-2.89, 5.28, 42.91], [-3.95, 3.15, 41.71], [-2.88, 5.28, 40.1], [-3.95, 3.15, 38.59], [-2.88, 5.28, 36.96], [-3.95, 3.15, 35.75], [-2.89, 5.28, 32.95], [-3.95, 3.15, 31.74], [-2.89, 5.28, 30.11], [-3.95, 3.16, 28.6], [-2.87, 5.3, 26.98], [-3.96, 3.15, 25.76], [-0.76, 9.54, 42.91], [-1.82, 7.41, 41.71], [-0.75, 9.54, 40.1], [-1.82, 7.41, 38.59], [-0.75, 9.54, 36.96], [-1.82, 7.41, 35.75], [-0.76, 9.54, 32.95], [-1.82, 7.41, 31.74], [-0.76, 9.54, 30.11], [-1.82, 7.41, 28.61], [-0.77, 9.56, 26.98], [-1.82, 7.42, 25.76], [-1.82, 2.09, 42.91], [1.37, 8.47, 41.71], [-1.82, 2.09, 40.1], [1.38, 8.48, 38.59], [-1.82, 2.09, 36.96], [1.37, 8.48, 35.75], [-1.82, 2.09, 32.95], [1.38, 8.48, 31.74], [-1.82, 2.09, 30.11], [1.37, 8.48, 28.6], [-1.83, 2.09, 26.97], [1.38, 8.47, 25.76], [1.37, 3.15, 42.91], [0.31, 1.02, 41.71], [1.38, 3.15, 40.1], [0.31, 1.02, 38.59], [1.38, 3.15, 36.96], [0.31, 1.02, 35.75], [1.37, 3.15, 32.95], [0.31, 1.02, 31.74], [1.38, 3.15, 30.11], [0.31, 1.02, 28.6], [1.39, 3.14, 26.98], [0.31, 1.02, 25.76], [0.31, 6.35, 42.91], [-0.76, 4.21, 41.71], [0.31, 6.35, 40.1], [-0.75, 4.22, 38.59], [0.31, 6.35, 36.96], [-0.76, 4.22, 35.75], [0.31, 6.35, 32.95], [-0.76, 4.22, 31.74], [0.31, 6.35, 30.11], [-0.75, 4.21, 28.6], [0.32, 6.35, 26.98], [-0.76, 4.22, 25.77], [3.5, 7.41, 42.91], [2.44, 5.28, 41.71], [3.51, 7.41, 40.1], [2.44, 5.28, 38.59], [3.51, 7.41, 36.96], [2.44, 5.28, 35.75], [3.5, 7.41, 32.95], [2.44, 5.28, 31.74], [3.51, 7.41, 30.11], [2.44, 5.28, 28.61], [3.49, 7.4, 26.98], [2.44, 5.27, 25.76], [-6.08, 4.22, 42.91], [-2.89, 10.6, 41.71], [-6.08, 4.22, 40.1], [-2.88, 10.61, 38.59], [-6.08, 4.22, 36.96], [-2.89, 10.61, 35.75], [-6.08, 4.22, 32.95], [-2.89, 10.61, 31.74], [-6.08, 4.22, 30.11], [-2.89, 10.61, 28.61], [-6.09, 4.22, 26.98], [-2.89, 10.61, 25.77], [-3.95, 8.48, 42.91], [-5.02, 6.34, 41.71], [-3.95, 8.48, 40.1], [-5.02, 6.35, 38.59], [-3.95, 8.48, 36.96], [-5.02, 6.35, 35.75], [-3.95, 8.48, 32.95], [-5.02, 6.35, 31.74], [-3.95, 8.48, 30.11], [-5.01, 6.34, 28.61], [-3.94, 8.48, 26.98], [-5.01, 6.35, 25.76]], "largest_force_eV_per_A": 0.04}, "run_times": ["structure search with the learned potential PET-MAD and D3 (156 atoms): 101 s on 16 vCPUs (Intel Xeon).", "r²SCAN+rVV10 potentials and edges of a bulk crystal in our DFT code (2 atoms): 4 s on 16 vCPUs (AMD EPYC).", "HSE06 band edges of a bulk crystal in our DFT code (2 atoms): 4 s on 16 vCPUs (AMD EPYC).", "r²SCAN+rVV10 relaxation of a slab in our DFT code, 3 runs (60 to 156 atoms): 27 to 760 s each on 16 vCPUs (AMD EPYC, Intel Xeon).", "r²SCAN+rVV10 single point of a slab in our DFT code (156 atoms): 474 s on 60 vCPUs (Intel Xeon).", "r²SCAN+rVV10 single point of a slab in our DFT code, 2 runs (60 to 96 atoms): 117 to 175 s each on 16 vCPUs (AMD EPYC, Intel Xeon)."]}